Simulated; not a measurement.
{"series": "Thermal ALD from Ru(EtCp)2 and Al(CH3CH(CH2)CH3)3", "what_changes": "the film or its face", "about": "These values are gathered from the members' own records, and the series may have further members that aren't given here. A pair of members is compared in the methods that have both. The methods disagree on it if two put it in opposite orders, each by more than any stated margin, and it's otherwise too close to tell if one is within that margin. Signs are counted likewise. A percentage is null where the mean size is within the margin. Agreement between methods doesn't show that they're right.", "quantities": [{"quantity": "the width of the film's window of self-limited growth up to 400 °C, in K (25 for each temperature in it)", "methods_and_checks": ["Our own mean-field simulations of thermal ALD on one face of the film, every 25 °C from 50 to 650 °C, with rate constants from plane-wave DFT: rev-vdW-DF2's structures and vibrations, and each functional's single points. Doses are 10 Pa of the precursor for 2 s and 100 Pa of each co-reactant for 10 s. optB88-vdW is close kin to rev-vdW-DF2, and RPBE has no dispersion, which can give a molecule a false barrier to landing. The model has only the film's own surface and buries free carbon only where a quantity says so, so it can miss the decomposition that ends a real window. It assumes that by-products never return, so that an uphill cycle can run, that a dose of Si or B limits itself, and that just one layer of a compound film can react in a cycle, and mixes freely. It also assumes that H and a co-reactant's own species don't crowd the precursor's, though in DFT's layers they do. Many windows rest on that, so a note gives rev-vdW-DF2's value with shared crowding where it differs. Each cycle has its own list of steps, whose choice can change a carbon-bearing precursor's growth hundreds of times, and decide whether there is any. A full layer can jam, since a step's products need their whole size in it, which can give a false lack of growth. Growth can be very sensitive to those sizes: making one residue 7% smaller cut one cycle's a hundredfold, and giving fragments that differ only in H their own sizes, in place of one, moved some onsets by over 200 K, in several functionals alike. Growth counts as the film's where it's near its composition, the precursor doesn't go on depositing with its residues, and no one foreign solid stays favoured, with over one atom a nm² of its foreign elements on the face, through all the doses (in unlimited growth, the precursor's) of the last cycle, or of most of the last ones where they swing. One usually is after some dose, so a real film may be impure. Growth doesn't count as self-limited where a longer dose of the precursor, or of a co-reactant with Al or Zn, was found to raise the deposit steeply, to several layers. All four functionals put every checked deposition from a halide, a carbonyl or RuO4 too far uphill, by about half of its enthalpy's mean size, so a lack of growth, or etching, may be false even where they agree. This model missed our pass mark against published processes (70% of each outcome right, and temperatures within 50 K, better than guessing their median and 75% in order). So did an earlier version, whose cases guided its changes. It ran at its own doses, on flat faces, and is fitted to no case, but wasn't built blind to any. Growth counted, self-limited or not, at any temperature that the paper tried, unless one foreign solid stayed favoured. The figures are rev-vdW-DF2's. Its new cases are too few for a pass. Of 6 processes that grew the metal, it grew it in 3, but all of those are just old cases with one more dose. In 6 that grew an oxide or a nitride, it grew no metal, but nothing else either. For 7 precursors, its temperatures of decomposition were a mean 219 K from the published ones (42% of the absolute temperature; +162 K with its sign), or 120 K (23%; +40 K) if their carbon can become graphite, against 85 K for guessing their median. Many of the published ones are only upper bounds, and one is disputed. On the old cases, which are no test of the changes, it grew the metal in 19 of the 24 that did (RPBE in 4, and rev-vdW-DF2 in 2 if every adsorbate crowds every other), and wrongly in 3 of the 11 that didn't. It was off by 78 K (16%; +58 K) in 18 lowest reported temperatures of growth, against 47 K for guessing, and by 267 K (50%; +255 K) in 8 of decomposition, or 126 K (24%; +37 K) with graphite, against 86 K. Temperatures outside 50 to 650 °C count as those ends, and without graphite 9 of the 15 precursors didn't decompose below 650 °C. Most of the processes that grew the metal burn the ligands of Ru, Rh or Ir, and none confirms the model's growth from a chloride, or of a silicide or an aluminide. The model also missed our pass mark on published processes for Co, Cu, Ni, Pt, W and four nitrides, with no silicide or aluminide among them. They were listed beforehand, but the model was then changed after runs on closely related cycles, and a few weren't calculated. In rev-vdW-DF2 it grew the metal in 13 of 15 that did (7 if every adsorbate crowds every other, and 4 in RPBE), though two of those were only a Cu precursor's own decomposition. The count stayed at 13 until more of nitrogen's steps were added, which made it 14, but that came after these results had been seen, so the gain is no test. It grew the metal in just 2 of 12 more that had been set aside as poorer tests. It grew a conducting nitride in 2 of 10 that did, and only from 450 °C. Of 28 that gave an oxide, another nitride or nothing, it wrongly grew the conductor in 11 (4 with that crowding), and nothing in 14. With O₂ or O₃ as the only co-reactant, all 12 processes of Co, Cu, Ni and W really gave oxides, but it gave the metal in 7. It was off by a mean 122 K (23% of the absolute temperature; +89 K with its sign) in 11 lowest reported temperatures of growth, most of all on the nitrides, against 79 K for guessing their median. In 11 temperatures of decomposition, many only bounds and none on Cu or Ni, it was off by 264 K (51%; +264 K), or 135 K (26%; +84 K) with graphite, against 66 K. Those figures count as 650 °C the 2 that didn't grow below that, and the 7 that didn't decompose (1 with graphite)."], "members": [{"member": "RuAl(100)", "note": "Its outcome depends on steps whose tops weren't found. The precursor's carbon has no sink in the model's main runs, so any that stays shuts the face, and limits the growth by assumption. A lack of deposition by the precursor alone, or a window's upper end, is therefore no sign that it's stable. In the other limit, if its carbon can also become graphite with no barrier, which may be too easy, the precursor alone still stops up to 650 °C in rev-vdW-DF2. Other residues, or fragments that don't reach bare C, can still shut the face, so that is no sign of stability either.", "rev-vdW-DF2": 0.0, "r²SCAN+rVV10": 0.0, "optB88-vdW": 0.0, "RPBE": 0.0}, {"member": "RuAl(110)", "note": "The precursor's carbon has no sink in the model's main runs, so any that stays shuts the face, and limits the growth by assumption. A lack of deposition by the precursor alone, or a window's upper end, is therefore no sign that it's stable. In the other limit, if its carbon can also become graphite with no barrier, which may be too easy, the precursor alone first goes on depositing at 225 °C in rev-vdW-DF2. Only bare C atoms and chains become graphite, so any other fragments can jam the face, and delay that by over 100 K.", "rev-vdW-DF2": 0.0, "r²SCAN+rVV10": 0.0, "optB88-vdW": 0.0, "RPBE": 0.0}], "agreement": {"margin": 25.0, "all methods but RPBE": {"on_each_member's_sign": {"agree": 0, "disagree": 0, "too_close_to_tell": 2}, "on_each_pair's_order": {"agree": 0, "disagree": 0, "too_close_to_tell": 1}}, "all methods": {"on_each_member's_sign": {"agree": 0, "disagree": 0, "too_close_to_tell": 2}, "on_each_pair's_order": {"agree": 0, "disagree": 0, "too_close_to_tell": 1}}, "r²SCAN+rVV10 against rev-vdW-DF2": {"on_each_member's_sign": {"agree": 0, "disagree": 0, "too_close_to_tell": 2}, "on_each_pair's_order": {"agree": 0, "disagree": 0, "too_close_to_tell": 1}, "mean_difference": 0.0, "mean_absolute_difference_as_percent_of_the_mean_size": null, "mean_absolute_difference_in_changes_between_members_as_percent_of_their_mean_size": null}, "optB88-vdW against rev-vdW-DF2": {"on_each_member's_sign": {"agree": 0, "disagree": 0, "too_close_to_tell": 2}, "on_each_pair's_order": {"agree": 0, "disagree": 0, "too_close_to_tell": 1}, "mean_difference": 0.0, "mean_absolute_difference_as_percent_of_the_mean_size": null, "mean_absolute_difference_in_changes_between_members_as_percent_of_their_mean_size": null}, "RPBE against rev-vdW-DF2": {"on_each_member's_sign": {"agree": 0, "disagree": 0, "too_close_to_tell": 2}, "on_each_pair's_order": {"agree": 0, "disagree": 0, "too_close_to_tell": 1}, "mean_difference": 0.0, "mean_absolute_difference_as_percent_of_the_mean_size": null, "mean_absolute_difference_in_changes_between_members_as_percent_of_their_mean_size": null}}}]}